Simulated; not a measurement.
{"material": "P4/nmm LaOBr(001) on P-1 Nb₂Se₉(001)", "family": "junctions of semiconductors and insulators", "design": {"substrate": "Nb2Se9", "film": "LaOBr", "fit": 1}, "method": "One abrupt interface between two stoichiometric slabs in vacuum, at 0 K, with the film strained to the substrate. Each crystal was relaxed beforehand in r²SCAN+rVV10 in VASP. The learned potential PET-MAD ranked its faces and endings, and with D3 chose the arrangement, and but for a ferromagnet set the film's thinning and inner displacements and each slab's far face, which DFT holds as they are. r²SCAN+rVV10 in our DFT code (PAW, 480 eV, dipole correction) relaxed up to 6 Å on each side of the interface, and the same atoms of each slab alone, for up to three pairs of endings. The values are those of the pair with the highest work of separation less what its two cuts cost in the potential. Band edges are those of the unstrained bulk crystals in HSE06, plus any spin–orbit shift from r²SCAN in VASP, lined up by the atoms' potentials in each slab's middle, and followed to the interface along any field there.", "check_against_measurements": {"summary": "The valence offsets were compared with published measurements on 103 pairs, whatever face was measured, and the conduction offsets on 40, many of them derived from measured gaps. They were 0.91 and 0.93 eV off (root mean square). Half of the valence offsets were within 0.38 eV, but 19 missed by over 1 eV, and the worst by 3.9 eV. Sorted afterwards, those with a face that is said to be made neutral by a partly filled plane, or with a warning of a field, did no better than predicting no change, and those with a gap of over 6 eV were about 1.2 eV off. The work and the dipole are unchecked. About a fifth of the library was added after this comparison: most of its magnets, ordered alloys and semimetals, every crystal of over 24 atoms, and those with Pr, Nd or a noble gas.", "properties": {"valence offset": {"bar": "missed, with a mean error in a change of 0.92 eV, against a bar of 0.35 and 1.76 for predicting no change", "least_change_taken_as_resolved": "0.95 eV"}, "conduction offset": {"bar": "missed, with a mean error in a change of 0.70 eV, against a bar of 0.35 and 1.42 for predicting no change", "least_change_taken_as_resolved": "0.95 eV"}}}, "known_limit": "An outer plane is only partly filled on Nb₂Se₉(001) (which keeps Se₂ of a plane of Se₄). Such a face's bare levels may be far from a real surface's, and so may the line-up where the crystals hardly bond. The comparison with measurements didn't count these among its partly filled polar planes.", "warnings": ["Nothing tests whether the two crystals would react, or whether this interface could be grown. Other faces, endings or oxygen contents can give very different values."], "caution": "Some of these results are doubtful; see the notes after them.", "substrate": {"formula": "Nb2Se9", "space_group": "P-1", "lattice_lengths_A": [8.204, 8.385, 8.469], "face": "(001)", "cells_in_the_ending": 1, "outer_planes_before_relaxing": "Se₂, NbSe₂ at 2.3 Å", "hse06_gap_eV": 1.49, "spin_orbit_coupling_included": true, "bare_ionisation_energy_eV": 6.03, "bare_electron_affinity_eV": 4.54}, "film": {"formula": "LaOBr", "space_group": "P4/nmm", "lattice_lengths_A": [4.143, 4.143, 7.401], "face": "(001)", "cells_in_the_ending": 1, "outer_planes_before_relaxing": "Br, La at 1.5 Å, O₂ at 2.7 Å", "hse06_gap_eV": 5.02, "spin_orbit_coupling_included": true, "bare_ionisation_energy_eV": 7.67, "bare_electron_affinity_eV": 2.65}, "fit": "4 cells of LaOBr(001) on 1 of Nb₂Se₉(001), with [010] along [100], in 68.7 Å² and 138 atoms; the film is strained by +2.3% and −2.2% in the plane and +0.3% along its normal", "values": {"valence_offset_eV": -1.37, "conduction_offset_eV": 2.16, "work_of_separation_J_per_m2": 0.12, "shortest_distance_across_A": 3.37, "interface_dipole_eV": 0.27, "alignment": "straddling (type I), with the lower conduction edge in Nb₂Se₉ and the higher valence edge in Nb₂Se₉"}, "standard_errors": {}, "definitions": {"valence_offset_eV": "The film's valence edge less the substrate's.", "conduction_offset_eV": "The film's conduction edge less the substrate's.", "work_of_separation_J_per_m2": "The energy to part the interface into two relaxed slabs, with the film still strained.", "shortest_distance_across_A": "The shortest distance between an atom of the substrate and one of the film.", "interface_dipole_eV": "How far joining raises the film's levels against the substrate's, from where a common vacuum level puts them."}, "search": ["the learned potential PET-MAD, with D3's dispersion, relaxed 32 placings, and has a work of separation of 0.16 J/m² for this one", "Nb₂Se₉ ends, before relaxing and in one cell of its face, in Se₂, NbSe₂ at 2.3 Å", "LaOBr ends, before relaxing and in one cell of its face, in Br, La at 1.5 Å, O₂ at 2.7 Å"], "other_endings": [], "bonding": "shortest distance across 3.37 Å (Br–Se, the film's atom first); contacts within 1.17 times their covalent radii and 0.7 Å of both atoms' shortest: La–Se 1.5 per nm² at 3.57 Å", "structure": {"cell_A": [[8.204, 0.0, 0.0], [-0.328, 8.379, 0.0], [0.0, 0.0, 64.0]], "symbols": "Se Se Se Se Nb Se Se Se Nb Se Se Se Se Nb Se Se Se Se Se Nb Se Se Se Se Nb Se Se Se Se Se Nb Se Se Se Se Nb Se Se Se Se Se Nb Se Se Se Se Nb Se Se Se Se Se Nb Se Se Se Se Nb Se Se Se Nb Se Se Se Se Br La O O La Br Br La O O La Br Br La O O La Br Br La O O La Br Br La O O La Br Br La O O La Br Br La O O La Br Br La O O La Br Br La O O La Br Br La O O La Br Br La O O La Br Br La O O La Br", "substrate_atoms": 66, "positions_from_the_learned_potential_A": [[4.67, 4.09, 7.16], [6.63, 2.85, 7.21], [1.27, 1.84, 9.24], [4.17, 0.46, 9.08], [5.07, 2.66, 9.2], [2.61, 3.65, 9.92], [7.26, 2.11, 10.48], [1.62, 7.34, 11.41], [2.87, 1.46, 11.4], [5.16, 2.91, 11.75], [0.77, 2.37, 12.68], [3.61, 7.69, 12.55], [7.1, 7.56, 13.33], [1.73, 0.14, 13.75], [2.81, 2.48, 13.87], [6.26, 0.4, 14.97], [1.56, 6.19, 15.17], [5.1, 5.22, 15.2], [7.13, 4.11, 15.28], [7.18, 6.67, 15.93], [0.46, 0.72, 16.05], [2.6, 8.11, 16.07], [2.4, 3.19, 17.47], [4.87, 2.21, 17.49], [6.03, 4.63, 17.61], [6.08, 7.2, 18.25], [-0.09, 6.08, 18.34], [3.45, 5.12, 18.37], [7.28, 2.52, 18.57], [2.61, 0.33, 19.73], [3.59, 2.77, 19.79], [6.09, 3.76, 20.21], [1.4, 3.68, 20.93], [4.57, 0.6, 20.95], [8.08, 0.53, 21.67], [2.38, 1.51, 22.09], [3.36, 3.96, 22.14], [6.89, 1.77, 23.31], [2.19, 7.55, 23.5], [5.73, 6.58, 23.53], [7.77, 5.47, 23.62], [7.82, 8.04, 24.26], [1.1, 2.08, 24.39], [3.57, 1.1, 24.41], [3.04, 4.55, 25.8], [5.51, 3.57, 25.82], [6.66, 5.99, 25.95], [7.04, 0.18, 26.59], [0.54, 7.45, 26.68], [4.09, 6.48, 26.71], [7.92, 3.88, 26.9], [3.16, 1.8, 27.99], [4.24, 4.14, 28.14], [6.75, 5.1, 28.54], [2.07, 5.04, 29.35], [5.2, 1.93, 29.24], [0.68, 1.72, 29.84], [3.04, 2.84, 30.46], [4.06, 5.31, 30.5], [6.79, 2.44, 31.39], [3.31, 0.55, 31.88], [0.81, 1.52, 32.32], [1.76, 3.7, 32.77], [4.59, 2.41, 32.63], [7.63, 1.15, 34.44], [-0.12, 7.63, 33.31], [8.15, 1.12, 56.84], [1.92, 3.22, 55.25], [8.07, 3.22, 54.05], [2.0, 1.12, 54.06], [8.15, 1.12, 52.85], [1.92, 3.21, 51.36], [8.15, 1.12, 49.32], [1.92, 3.22, 47.83], [8.07, 3.21, 46.63], [2.0, 1.12, 46.63], [8.15, 1.12, 45.44], [1.92, 3.21, 43.94], [8.15, 1.12, 41.9], [1.91, 3.21, 40.39], [8.07, 3.21, 39.17], [1.99, 1.12, 39.18], [8.16, 1.12, 37.94], [1.96, 3.26, 36.46], [4.05, 1.12, 56.84], [6.02, 3.22, 55.25], [3.97, 3.22, 54.05], [6.1, 1.12, 54.06], [4.05, 1.12, 52.85], [6.02, 3.21, 51.36], [4.05, 1.12, 49.32], [6.02, 3.22, 47.83], [3.97, 3.21, 46.63], [6.1, 1.12, 46.63], [4.05, 1.12, 45.44], [6.02, 3.21, 43.94], [4.05, 1.12, 41.9], [6.03, 3.21, 40.39], [3.97, 3.2, 39.22], [6.11, 1.12, 39.17], [4.05, 1.11, 38.01], [5.95, 3.3, 36.41], [7.98, 5.31, 56.84], [1.75, 7.41, 55.25], [7.91, 7.41, 54.05], [1.84, 5.31, 54.06], [7.98, 5.31, 52.85], [1.75, 7.4, 51.36], [7.99, 5.31, 49.32], [1.75, 7.4, 47.83], [7.9, 7.4, 46.63], [1.83, 5.31, 46.63], [7.99, 5.31, 45.44], [1.75, 7.4, 43.94], [7.99, 5.31, 41.9], [1.74, 7.41, 40.4], [7.91, 7.41, 39.18], [1.82, 5.31, 39.22], [7.99, 5.31, 38.0], [1.82, 7.37, 36.44], [3.88, 5.31, 56.84], [5.85, 7.41, 55.25], [3.81, 7.41, 54.05], [5.94, 5.31, 54.06], [3.88, 5.31, 52.85], [5.85, 7.4, 51.36], [3.88, 5.31, 49.32], [5.85, 7.4, 47.83], [3.8, 7.4, 46.63], [5.94, 5.31, 46.63], [3.88, 5.31, 45.44], [5.85, 7.4, 43.94], [3.88, 5.31, 41.9], [5.86, 7.41, 40.39], [3.8, 7.42, 39.23], [5.95, 5.3, 39.23], [3.88, 5.31, 38.03], [5.77, 7.28, 36.48]], "relaxed_positions_A": [[4.67, 4.09, 7.16], [6.63, 2.85, 7.21], [1.27, 1.84, 9.24], [4.17, 0.46, 9.08], [5.07, 2.66, 9.2], [2.61, 3.65, 9.92], [7.26, 2.11, 10.48], [1.62, 7.34, 11.41], [2.87, 1.46, 11.4], [5.16, 2.91, 11.75], [0.77, 2.37, 12.68], [3.61, 7.69, 12.55], [7.1, 7.56, 13.33], [1.73, 0.14, 13.75], [2.81, 2.48, 13.87], [6.26, 0.4, 14.97], [1.56, 6.19, 15.17], [5.1, 5.22, 15.2], [7.13, 4.11, 15.28], [7.18, 6.67, 15.93], [0.46, 0.72, 16.05], [2.6, 8.11, 16.07], [2.4, 3.19, 17.47], [4.87, 2.21, 17.49], [6.03, 4.63, 17.61], [6.08, 7.2, 18.25], [-0.09, 6.08, 18.34], [3.45, 5.12, 18.37], [7.28, 2.52, 18.57], [2.61, 0.33, 19.73], [3.59, 2.77, 19.79], [6.09, 3.76, 20.21], [1.4, 3.68, 20.93], [4.57, 0.6, 20.95], [8.08, 0.53, 21.67], [2.38, 1.51, 22.09], [3.36, 3.96, 22.14], [6.89, 1.77, 23.31], [2.19, 7.55, 23.5], [5.73, 6.58, 23.53], [7.77, 5.47, 23.62], [7.82, 8.04, 24.26], [1.1, 2.08, 24.39], [3.57, 1.1, 24.41], [3.04, 4.55, 25.8], [5.51, 3.57, 25.82], [6.66, 5.99, 25.95], [7.04, 0.18, 26.59], [0.54, 7.45, 26.68], [4.09, 6.48, 26.71], [7.92, 3.88, 26.9], [3.17, 1.81, 27.98], [4.25, 4.15, 28.11], [6.74, 5.12, 28.54], [2.09, 5.03, 29.38], [5.22, 1.93, 29.27], [0.67, 1.76, 29.83], [3.06, 2.8, 30.46], [4.11, 5.23, 30.51], [6.74, 2.49, 31.46], [3.27, 0.48, 31.82], [0.82, 1.5, 32.28], [1.84, 3.61, 32.84], [4.55, 2.33, 32.67], [7.67, 1.15, 34.45], [-0.28, 7.63, 33.25], [8.13, 1.1, 56.86], [1.89, 3.19, 55.26], [8.05, 3.19, 54.07], [1.98, 1.1, 54.07], [8.13, 1.1, 52.87], [1.89, 3.19, 51.38], [8.13, 1.1, 49.34], [1.89, 3.19, 47.84], [8.05, 3.19, 46.65], [1.98, 1.1, 46.65], [8.13, 1.1, 45.45], [1.89, 3.19, 43.95], [8.13, 1.1, 41.92], [1.89, 3.19, 40.41], [8.05, 3.19, 39.2], [1.97, 1.1, 39.22], [8.14, 1.09, 37.99], [1.92, 3.23, 36.49], [4.02, 1.1, 56.86], [6.0, 3.19, 55.26], [3.95, 3.19, 54.07], [6.08, 1.1, 54.07], [4.03, 1.1, 52.87], [6.0, 3.19, 51.38], [4.03, 1.1, 49.34], [6.0, 3.19, 47.84], [3.94, 3.19, 46.65], [6.08, 1.1, 46.65], [4.03, 1.1, 45.45], [6.0, 3.19, 43.95], [4.03, 1.1, 41.92], [6.0, 3.19, 40.42], [3.95, 3.18, 39.23], [6.08, 1.1, 39.2], [4.02, 1.09, 38.04], [5.95, 3.27, 36.43], [7.96, 5.29, 56.86], [1.73, 7.38, 55.26], [7.89, 7.38, 54.07], [1.82, 5.29, 54.07], [7.96, 5.29, 52.87], [1.73, 7.38, 51.38], [7.96, 5.29, 49.34], [1.73, 7.38, 47.84], [7.88, 7.38, 46.65], [1.81, 5.29, 46.65], [7.96, 5.29, 45.45], [1.73, 7.38, 43.95], [7.96, 5.29, 41.92], [1.72, 7.39, 40.43], [7.88, 7.39, 39.21], [1.8, 5.29, 39.25], [7.96, 5.29, 38.04], [1.77, 7.36, 36.45], [3.86, 5.29, 56.86], [5.83, 7.38, 55.26], [3.78, 7.38, 54.07], [5.92, 5.29, 54.07], [3.86, 5.29, 52.87], [5.83, 7.38, 51.38], [3.86, 5.29, 49.34], [5.83, 7.38, 47.84], [3.78, 7.38, 46.65], [5.91, 5.29, 46.65], [3.86, 5.29, 45.45], [5.83, 7.38, 43.95], [3.86, 5.29, 41.92], [5.84, 7.39, 40.41], [3.77, 7.39, 39.25], [5.92, 5.28, 39.25], [3.86, 5.29, 38.06], [5.76, 7.29, 36.5]], "largest_force_eV_per_A": 0.055}, "notes_on_the_results": {"warnings": ["Alone, the slab of Nb₂Se₉ has states deep in its gap, as a face that isn't fully reconstructed does. Its bare levels, the dipole and the work may therefore be far from a real surface's.", "The joined cell has next to no gap in r²SCAN, so the offsets depend on how the states there are filled.", "The interface has rearranged, moving an atom of Se in Nb₂Se₉ by 2.6 Å. The work includes that, and another search could end elsewhere."]}, "run_times": ["structure search with the learned potential PET-MAD and D3 (138 atoms): 487 s on 16 vCPUs (AMD EPYC).", "r²SCAN+rVV10 potentials and edges of a bulk crystal in our DFT code, 2 runs (6 to 22 atoms): 14 to 24 s each on 16 vCPUs (AMD EPYC, Intel Xeon).", "HSE06 band edges of a bulk crystal in our DFT code (22 atoms): 25 s on 60 vCPUs (AMD EPYC).", "HSE06 band edges of a bulk crystal in our DFT code (6 atoms): 6 s on 16 vCPUs (AMD EPYC).", "r²SCAN+rVV10 relaxation of a slab in our DFT code, 3 runs (66 to 138 atoms): 96 to 908 s each on 16 vCPUs (AMD EPYC, Intel Xeon).", "r²SCAN+rVV10 single point of a slab in our DFT code, 3 runs (66 to 138 atoms): 59 to 1,262 s each on 16 vCPUs (AMD EPYC, Intel Xeon)."]}